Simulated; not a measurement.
{"series": "Wet etching by water, helped by H₃PO₄, with 3 further water molecules: MH₂ with two M′H₃ groups, one of which leaves", "what_changes": "the elements M and M′", "about": "These values are gathered from the members' own records, and the series may have further members that aren't given here. A pair of members is compared in the methods that have both. The methods disagree on it if two put it in opposite orders, each by more than any stated margin, and it's otherwise too close to tell if one is within that margin. Signs are counted likewise. A percentage is null where the mean size is within the margin. Agreement between methods doesn't show that they're right.", "quantities": [{"quantity": "the free-energy barrier at 25 °C, in kJ/mol, as the largest rise from the separate reactants, their complex or an intermediate", "methods_and_checks": ["Each cluster is a free molecule, whose name gives the bond that breaks after a dash, or as atoms 1 and 2 of its SMILES, and one step's rate isn't a film's etch rate. The functionals' values are def2-TZVPD single points by PySCF 2.15.1, in SMD water unless another continuum is named, on B3LYP-D4's structures, which a learned potential proposed, and with B3LYP-D4's vibrations. Any CCSD(T) is Psi4 1.11's DLPNO, with MP2's correction to the basis limit and ωB97M-V's solvation. The separate reactants are the cluster alone, and the etchant with its waters, each at 1 mol/L but for water, which is pure. Every method's barrier is along the path whose top is the lowest found by ωB97M-V, though it may start from a minimum beside that path, and every method's highest free energy is on that same path, which needn't be the lowest by the other methods. These calculations missed their check against measurements. ωB97M-V's barriers are 13 kJ/mol (17%) off on average for molecules in water, and order 49 of 53 clearly different pairs rightly, but its differences are about as far off as the measured ones are large. Against films' etch rates it's 27 kJ/mol (30%) off for Si, Ge and their compounds, and 44 (54%) too low for metals' oxides. It orders only 24 of 35 clear pairs of films rightly, and wrongly makes nitride faster than silica in dilute HF, and Ge slower than Si in H₂O₂.", "Water's own path also runs in such a bath, so a barrier above water's doesn't mean that this etchant slows the step."], "members": [{"member": "SiH₂(SiH₃)–SiH₃", "note": "Direct.", "ωB97M-V": 143.0, "PBE0-D3(BJ)": 140.2, "r²SCAN-D4": 139.7, "LC-ωPBE-D3(BJ)": 149.8, "ωB97M-V in C-PCM": 151.4}, {"member": "SiH₂(GeH₃)–GeH₃", "note": "Direct. Its record lists a doubt.", "ωB97M-V": 133.2, "PBE0-D3(BJ)": 134.4, "r²SCAN-D4": 131.1, "LC-ωPBE-D3(BJ)": 145.2, "ωB97M-V in C-PCM": 137.5}, {"member": "GeH₂(SiH₃)–SiH₃", "note": "Direct.", "ωB97M-V": 207.1, "PBE0-D3(BJ)": 201.9, "r²SCAN-D4": 195.4, "LC-ωPBE-D3(BJ)": 210.8, "ωB97M-V in C-PCM": 215.8}, {"member": "GeH₂(GeH₃)–GeH₃", "note": "Direct.", "ωB97M-V": 178.0, "PBE0-D3(BJ)": 179.2, "r²SCAN-D4": 177.0, "LC-ωPBE-D3(BJ)": 190.3, "ωB97M-V in C-PCM": 190.7}], "agreement": {"margin": 4.0, "all methods": {"on_each_member's_sign": {"agree": 4, "disagree": 0}, "on_each_pair's_order": {"agree": 6, "disagree": 0}}, "PBE0-D3(BJ) against ωB97M-V": {"on_each_member's_sign": {"agree": 4, "disagree": 0}, "on_each_pair's_order": {"agree": 6, "disagree": 0}, "mean_difference": -1.4, "mean_absolute_difference_as_percent_of_the_mean_size": 1.6, "mean_absolute_difference_in_changes_between_members_as_percent_of_their_mean_size": 9.0}, "r²SCAN-D4 against ωB97M-V": {"on_each_member's_sign": {"agree": 4, "disagree": 0}, "on_each_pair's_order": {"agree": 6, "disagree": 0}, "mean_difference": -4.52, "mean_absolute_difference_as_percent_of_the_mean_size": 2.7, "mean_absolute_difference_in_changes_between_members_as_percent_of_their_mean_size": 13.0}, "LC-ωPBE-D3(BJ) against ωB97M-V": {"on_each_member's_sign": {"agree": 4, "disagree": 0}, "on_each_pair's_order": {"agree": 6, "disagree": 0}, "mean_difference": 8.7, "mean_absolute_difference_as_percent_of_the_mean_size": 5.3, "mean_absolute_difference_in_changes_between_members_as_percent_of_their_mean_size": 12.1}, "ωB97M-V in C-PCM against ωB97M-V": {"on_each_member's_sign": {"agree": 4, "disagree": 0}, "on_each_pair's_order": {"agree": 6, "disagree": 0}, "mean_difference": 8.53, "mean_absolute_difference_as_percent_of_the_mean_size": 5.2, "mean_absolute_difference_in_changes_between_members_as_percent_of_their_mean_size": 9.9}}}, {"quantity": "the path's highest free energy above the separate reactants at 25 °C, in kJ/mol", "methods_and_checks": ["Each cluster is a free molecule, whose name gives the bond that breaks after a dash, or as atoms 1 and 2 of its SMILES, and one step's rate isn't a film's etch rate. The functionals' values are def2-TZVPD single points by PySCF 2.15.1, in SMD water unless another continuum is named, on B3LYP-D4's structures, which a learned potential proposed, and with B3LYP-D4's vibrations. Any CCSD(T) is Psi4 1.11's DLPNO, with MP2's correction to the basis limit and ωB97M-V's solvation. The separate reactants are the cluster alone, and the etchant with its waters, each at 1 mol/L but for water, which is pure. Every method's barrier is along the path whose top is the lowest found by ωB97M-V, though it may start from a minimum beside that path, and every method's highest free energy is on that same path, which needn't be the lowest by the other methods. These calculations missed their check against measurements. ωB97M-V's barriers are 13 kJ/mol (17%) off on average for molecules in water, and order 49 of 53 clearly different pairs rightly, but its differences are about as far off as the measured ones are large. Against films' etch rates it's 27 kJ/mol (30%) off for Si, Ge and their compounds, and 44 (54%) too low for metals' oxides. It orders only 24 of 35 clear pairs of films rightly, and wrongly makes nitride faster than silica in dilute HF, and Ge slower than Si in H₂O₂.", "Water's own path also runs in such a bath, so a barrier above water's doesn't mean that this etchant slows the step."], "members": [{"member": "SiH₂(SiH₃)–SiH₃", "ωB97M-V": 143.0, "PBE0-D3(BJ)": 140.2, "r²SCAN-D4": 139.7, "LC-ωPBE-D3(BJ)": 149.8, "ωB97M-V in C-PCM": 151.4}, {"member": "SiH₂(GeH₃)–GeH₃", "ωB97M-V": 133.2, "PBE0-D3(BJ)": 134.4, "r²SCAN-D4": 131.1, "LC-ωPBE-D3(BJ)": 145.2, "ωB97M-V in C-PCM": 137.5}, {"member": "GeH₂(SiH₃)–SiH₃", "ωB97M-V": 207.1, "PBE0-D3(BJ)": 201.9, "r²SCAN-D4": 195.4, "LC-ωPBE-D3(BJ)": 210.8, "ωB97M-V in C-PCM": 215.8}, {"member": "GeH₂(GeH₃)–GeH₃", "ωB97M-V": 178.0, "PBE0-D3(BJ)": 179.2, "r²SCAN-D4": 177.0, "LC-ωPBE-D3(BJ)": 190.3, "ωB97M-V in C-PCM": 190.7}], "agreement": {"margin": 4.0, "all methods": {"on_each_member's_sign": {"agree": 4, "disagree": 0}, "on_each_pair's_order": {"agree": 6, "disagree": 0}}, "PBE0-D3(BJ) against ωB97M-V": {"on_each_member's_sign": {"agree": 4, "disagree": 0}, "on_each_pair's_order": {"agree": 6, "disagree": 0}, "mean_difference": -1.4, "mean_absolute_difference_as_percent_of_the_mean_size": 1.6, "mean_absolute_difference_in_changes_between_members_as_percent_of_their_mean_size": 9.0}, "r²SCAN-D4 against ωB97M-V": {"on_each_member's_sign": {"agree": 4, "disagree": 0}, "on_each_pair's_order": {"agree": 6, "disagree": 0}, "mean_difference": -4.52, "mean_absolute_difference_as_percent_of_the_mean_size": 2.7, "mean_absolute_difference_in_changes_between_members_as_percent_of_their_mean_size": 13.0}, "LC-ωPBE-D3(BJ) against ωB97M-V": {"on_each_member's_sign": {"agree": 4, "disagree": 0}, "on_each_pair's_order": {"agree": 6, "disagree": 0}, "mean_difference": 8.7, "mean_absolute_difference_as_percent_of_the_mean_size": 5.3, "mean_absolute_difference_in_changes_between_members_as_percent_of_their_mean_size": 12.1}, "ωB97M-V in C-PCM against ωB97M-V": {"on_each_member's_sign": {"agree": 4, "disagree": 0}, "on_each_pair's_order": {"agree": 6, "disagree": 0}, "mean_difference": 8.53, "mean_absolute_difference_as_percent_of_the_mean_size": 5.2, "mean_absolute_difference_in_changes_between_members_as_percent_of_their_mean_size": 9.9}}}]}